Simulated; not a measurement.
{"material": "F-43m SiC(110) on Fm-3m CaSe(100)", "family": "junctions of semiconductors and insulators", "design": {"substrate": "CaSe", "film": "SiC", "fit": 1}, "method": "One abrupt interface between two stoichiometric slabs in vacuum, at 0 K, with the film strained to the substrate. Indices are on the axes of each space group's standard setting. Each crystal was relaxed beforehand in r²SCAN+rVV10 in VASP. The learned potential PET-MAD ranked its faces and endings, and with D3 chose the arrangement, and but for magnetic metals and some other magnets set the film's thinning and inner displacements and each slab's far face, which DFT holds as they are. r²SCAN+rVV10 in our DFT code (PAW, 480 eV, dipole correction) relaxed up to 6 Å on each side of the interface, and the same atoms of each slab alone, for up to three pairs of endings. The values are those of the pair with the highest work of separation less the cost of its two cuts, which is the potential's less what the bare slabs gain in DFT. Band edges are those of the unstrained bulk crystals in HSE06, plus any spin–orbit shift from r²SCAN in VASP, lined up by the atoms' potentials in each slab's middle, and followed to the interface along any field there.", "check_against_measurements": {"summary": "The valence offsets were compared with published measurements on 103 pairs, whatever face was measured, and the conduction offsets on 40, many of them derived from measured gaps. They were 0.91 and 0.93 eV off (root mean square). Half of the valence offsets were within 0.38 eV, but 19 missed by over 1 eV, and the worst by 3.9 eV. Sorted afterwards, those with a face that is said to be made neutral by a partly filled plane, or with a warning of a field, did no better than predicting no change, and those with a gap of over 6 eV were about 1.2 eV off. The work and the dipole are unchecked. About a fifth of the library was added after this comparison: most of its magnets, ordered alloys and semimetals, every crystal of over 24 atoms, and those with Pr, Nd or a noble gas.", "properties": {"valence offset": {"bar": "missed, with a mean error in a change of 0.92 eV, against a bar of 0.35 and 1.76 for predicting no change", "least_change_taken_as_resolved": "0.95 eV"}, "conduction offset": {"bar": "missed, with a mean error in a change of 0.70 eV, against a bar of 0.35 and 1.42 for predicting no change", "least_change_taken_as_resolved": "0.95 eV"}}}, "known_limit": "Our DFT code often warns that a k-mesh, which is shifted off Γ, lacks the crystal's symmetry. For 107 bulk crystals with that warning, the HSE06 gaps were within 0.1 eV of VASP's. Its effect on the slabs is untested.", "warnings": ["Nothing tests how far the two crystals would react in time, or whether this interface could be grown. Other faces, endings or oxygen contents can give very different values."], "substrate": {"formula": "CaSe", "space_group": "Fm-3m", "lattice_lengths_A": [5.92, 5.92, 5.92], "face": "(100)", "cells_in_the_ending": 1, "outer_planes_before_relaxing": "CaSe, CaSe at 3.0 Å", "on_the_relaxed_bare_face": "each element's outermost atom lies at a depth of 0.0 Å for Se and 0.1 Å for Ca", "hse06_gap_eV": 2.85, "r2scan_rvv10_gap_without_spin_orbit_coupling_eV": 2.46, "spin_orbit_coupling_included": true, "bare_ionisation_energy_eV": 5.03, "bare_electron_affinity_eV": 2.19}, "film": {"formula": "SiC", "space_group": "F-43m", "lattice_lengths_A": [4.35, 4.35, 4.35], "face": "(110)", "cells_in_the_ending": 1, "outer_planes_before_relaxing": "SiC, SiC at 1.5 Å", "on_the_relaxed_bare_face": "each element's outermost atom lies at a depth of 0.0 Å for C and 0.2 Å for Si", "note": "The lattice lengths are the unstrained crystal's, and the bare levels the strained film's.", "hse06_gap_eV": 2.22, "r2scan_rvv10_gap_without_spin_orbit_coupling_eV": 1.68, "spin_orbit_coupling_included": false, "bare_ionisation_energy_eV": 6.65, "bare_electron_affinity_eV": 4.42}, "fit": "4 cells of SiC(110) on 3 of CaSe(100), with [1-10] along [001], in 52.6 Å² and 138 atoms; the film is strained by +2.1% and −3.8% in the plane and −0.4% along its normal", "values": {"valence_offset_eV": -0.13, "conduction_offset_eV": -0.76, "work_of_separation_J_per_m2": 0.64, "shortest_distance_across_A": 2.55, "interface_dipole_eV": 1.48, "alignment": "between types I and II, as the two valence edges are nearly level"}, "standard_errors": {}, "definitions": {"valence_offset_eV": "The film's valence edge less the substrate's.", "conduction_offset_eV": "The film's conduction edge less the substrate's.", "work_of_separation_J_per_m2": "The energy to part the interface into two relaxed slabs, with the film still strained.", "shortest_distance_across_A": "The shortest distance between an atom of the substrate and one of the film.", "interface_dipole_eV": "How far joining raises the film's levels against the substrate's, from where a common vacuum level puts them."}, "search": ["the learned potential PET-MAD, with D3's dispersion, relaxed 32 placings, and has a work of separation of 0.69 J/m² for this one", "CaSe ends, before relaxing and in one cell of its face, in CaSe, CaSe at 3.0 Å", "SiC ends, before relaxing and in one cell of its face, in SiC, SiC at 1.5 Å"], "other_endings": [], "bonding": "shortest distance across 2.55 Å (Si–Se, the film's atom first); contacts within 1.17 times their covalent radii and 0.7 Å of both atoms' shortest: Si–Se 3.8 per nm² at 2.55–2.63 Å, C–Ca 3.8 per nm² at 2.92 Å, Si–Ca 5.7 per nm² at 2.96–3.16 Å", "structure": {"cell_A": [[4.186, 4.186, 0.0], [-8.373, 4.186, 0.0], [0.0, 0.0, 50.4]], "symbols": "Ca Se Ca Se Ca Se Ca Se Ca Se Ca Se Ca Se Ca Se Ca Se Ca Se Ca Se Ca Se Ca Se Ca Se Ca Se Ca Se Ca Se Ca Se Ca Se Ca Se Ca Se Si C Si C Si C Si C Si C Si C Si C Si C Si C Si C Si C Si C Si C Si C Si C Si C Si C Si C Si C Si C Si C Si C Si C Si C Si C Si C Si C Si C Si C Si C Si C Si C Si C Si C Si C Si C Si C Si C Si C Si C Si C Si C Si C Si C Si C Si C Si C Si C", "substrate_atoms": 42, "positions_from_the_learned_potential_A": [[-4.19, 4.19, 6.71], [-2.09, 6.28, 6.59], [-2.09, 6.28, 9.56], [-4.19, 4.19, 9.6], [-4.19, 4.19, 12.54], [-2.09, 6.28, 12.54], [-2.09, 6.28, 15.5], [-4.19, 4.19, 15.5], [-4.19, 4.19, 18.46], [-2.09, 6.28, 18.46], [-2.03, 6.22, 21.41], [-4.25, 4.25, 21.43], [-4.2, 4.19, 24.4], [-1.97, 6.14, 24.39], [-4.19, 8.37, 6.71], [-6.28, 6.28, 6.59], [-6.28, 6.28, 9.56], [4.18, 4.19, 9.6], [0.0, 0.0, 12.54], [2.09, 2.09, 12.54], [2.09, 2.09, 15.5], [0.0, 0.0, 15.5], [0.0, 0.0, 18.46], [2.09, 2.09, 18.46], [2.06, 2.13, 21.38], [-4.15, 8.34, 21.47], [-0.08, 0.08, 24.33], [2.09, 2.1, 24.74], [0.0, 4.19, 6.71], [-2.09, 2.09, 6.59], [-2.09, 2.09, 9.56], [-0.0, 4.19, 9.6], [0.0, 4.19, 12.54], [-2.09, 2.09, 12.54], [-2.09, 2.09, 15.5], [0.0, 4.19, 15.5], [0.0, 4.19, 18.46], [-2.09, 2.09, 18.46], [-2.11, 2.11, 21.38], [0.03, 4.16, 21.4], [0.04, 4.15, 24.64], [-2.15, 2.15, 24.14], [-1.38, 3.47, 43.55], [-0.96, 5.14, 43.81], [-1.74, 5.93, 42.34], [-0.43, 2.52, 42.29], [-1.22, 3.32, 40.73], [-0.97, 5.16, 40.76], [-1.74, 5.93, 39.22], [-0.44, 2.54, 39.22], [-1.22, 3.31, 37.69], [-0.97, 5.16, 37.69], [-1.74, 5.93, 36.16], [-0.45, 2.54, 36.16], [-1.22, 3.31, 34.63], [-0.97, 5.16, 34.63], [-1.74, 5.93, 33.09], [-0.45, 2.54, 33.09], [-1.21, 3.32, 31.56], [-0.97, 5.16, 31.54], [-1.74, 5.93, 30.0], [-0.45, 2.55, 30.02], [-1.19, 3.33, 28.44], [-0.98, 5.17, 28.4], [-1.9, 6.09, 26.97], [-0.38, 2.54, 26.97], [-6.61, 4.52, 43.55], [-6.19, 6.19, 43.81], [1.4, 2.79, 42.34], [-5.66, 3.57, 42.29], [-6.46, 4.36, 40.73], [-6.21, 6.21, 40.76], [1.4, 2.79, 39.22], [-5.68, 3.58, 39.22], [-6.45, 4.36, 37.69], [-6.2, 6.2, 37.69], [1.4, 2.79, 36.16], [-5.68, 3.59, 36.16], [-6.45, 4.36, 34.63], [-6.2, 6.2, 34.63], [1.4, 2.79, 33.09], [-5.68, 3.59, 33.09], [-6.45, 4.36, 31.57], [-6.2, 6.2, 31.56], [1.39, 2.8, 30.04], [-5.67, 3.59, 30.04], [-6.46, 4.37, 28.49], [-6.18, 6.18, 28.51], [1.39, 2.8, 27.04], [-5.67, 3.62, 27.01], [0.71, 5.56, 43.55], [-3.05, 3.05, 43.81], [-3.84, 3.84, 42.34], [1.66, 4.62, 42.29], [0.87, 5.41, 40.73], [-3.07, 3.07, 40.76], [-3.83, 3.84, 39.22], [1.65, 4.63, 39.22], [0.87, 5.41, 37.69], [-3.06, 3.06, 37.69], [-3.84, 3.84, 36.16], [1.65, 4.63, 36.16], [0.87, 5.41, 34.63], [-3.06, 3.06, 34.63], [-3.84, 3.84, 33.09], [1.65, 4.63, 33.09], [0.87, 5.4, 31.56], [-3.05, 3.05, 31.58], [-3.83, 3.83, 30.08], [1.63, 4.64, 30.02], [0.86, 5.38, 28.44], [-3.02, 3.02, 28.52], [-4.01, 4.01, 27.37], [1.65, 4.57, 26.97], [-4.52, 6.61, 43.55], [-4.1, 8.28, 43.81], [-0.7, 0.7, 42.34], [-3.57, 5.66, 42.29], [-4.36, 6.46, 40.73], [-4.11, 8.3, 40.76], [-0.69, 0.7, 39.22], [-3.58, 5.68, 39.22], [-4.36, 6.45, 37.69], [-4.11, 8.3, 37.69], [-0.7, 0.7, 36.16], [-3.59, 5.68, 36.16], [-4.36, 6.45, 34.63], [-4.11, 8.3, 34.63], [-0.7, 0.7, 33.09], [-3.59, 5.68, 33.09], [-4.36, 6.45, 31.57], [-4.11, 8.3, 31.57], [-0.71, 0.71, 30.07], [-3.58, 5.68, 30.04], [-4.37, 6.46, 28.49], [-4.1, 8.29, 28.53], [-0.89, 0.89, 27.29], [-3.62, 5.67, 27.02]], "relaxed_positions_A": [[-4.19, 4.19, 6.71], [-2.09, 6.28, 6.59], [-2.09, 6.28, 9.56], [-4.19, 4.19, 9.6], [-4.19, 4.19, 12.54], [-2.09, 6.28, 12.54], [-2.09, 6.28, 15.5], [-4.19, 4.19, 15.5], [-4.19, 4.19, 18.46], [-2.09, 6.28, 18.46], [-2.05, 6.23, 21.41], [-4.25, 4.25, 21.42], [-4.24, 4.24, 24.4], [-1.98, 6.17, 24.36], [-4.19, 8.37, 6.71], [-6.28, 6.28, 6.59], [-6.28, 6.28, 9.56], [4.18, 4.19, 9.6], [0.0, 0.0, 12.54], [2.09, 2.09, 12.54], [2.09, 2.09, 15.5], [0.0, 0.0, 15.5], [0.0, 0.0, 18.46], [2.09, 2.09, 18.46], [2.06, 2.13, 21.39], [-4.16, 8.35, 21.47], [-0.07, 0.07, 24.34], [2.07, 2.12, 24.69], [0.0, 4.19, 6.71], [-2.09, 2.09, 6.59], [-2.09, 2.09, 9.56], [-0.0, 4.19, 9.6], [0.0, 4.19, 12.54], [-2.09, 2.09, 12.54], [-2.09, 2.09, 15.5], [0.0, 4.19, 15.5], [0.0, 4.19, 18.46], [-2.09, 2.09, 18.46], [-2.13, 2.13, 21.39], [0.02, 4.17, 21.4], [0.03, 4.16, 24.59], [-2.19, 2.18, 24.16], [-1.37, 3.46, 43.56], [-0.95, 5.13, 43.81], [-1.74, 5.92, 42.34], [-0.42, 2.51, 42.3], [-1.21, 3.31, 40.74], [-0.96, 5.15, 40.77], [-1.73, 5.92, 39.23], [-0.44, 2.53, 39.23], [-1.21, 3.31, 37.7], [-0.96, 5.15, 37.7], [-1.73, 5.92, 36.17], [-0.44, 2.53, 36.17], [-1.21, 3.31, 34.63], [-0.96, 5.15, 34.63], [-1.73, 5.92, 33.1], [-0.44, 2.53, 33.1], [-1.21, 3.31, 31.56], [-0.96, 5.15, 31.55], [-1.74, 5.92, 30.01], [-0.44, 2.54, 30.03], [-1.19, 3.32, 28.44], [-0.97, 5.15, 28.41], [-1.88, 6.07, 26.99], [-0.39, 2.53, 26.97], [-6.61, 4.51, 43.56], [-6.18, 6.18, 43.81], [1.4, 2.78, 42.34], [-5.66, 3.56, 42.3], [-6.45, 4.35, 40.74], [-6.2, 6.2, 40.77], [1.41, 2.78, 39.23], [-5.67, 3.58, 39.23], [-6.44, 4.35, 37.7], [-6.19, 6.2, 37.7], [1.4, 2.78, 36.17], [-5.67, 3.58, 36.17], [-6.44, 4.35, 34.63], [-6.19, 6.2, 34.63], [1.4, 2.78, 33.1], [-5.67, 3.58, 33.1], [-6.44, 4.35, 31.57], [-6.19, 6.19, 31.56], [1.4, 2.79, 30.03], [-5.67, 3.58, 30.04], [-6.44, 4.36, 28.48], [-6.17, 6.17, 28.5], [1.38, 2.81, 27.05], [-5.65, 3.61, 26.99], [0.72, 5.56, 43.56], [-3.04, 3.04, 43.81], [-3.83, 3.83, 42.34], [1.67, 4.61, 42.3], [0.88, 5.4, 40.74], [-3.06, 3.06, 40.77], [-3.83, 3.83, 39.23], [1.66, 4.62, 39.23], [0.88, 5.4, 37.7], [-3.05, 3.06, 37.7], [-3.83, 3.83, 36.17], [1.66, 4.63, 36.17], [0.88, 5.4, 34.63], [-3.05, 3.06, 34.63], [-3.83, 3.83, 33.1], [1.66, 4.63, 33.1], [0.88, 5.39, 31.56], [-3.05, 3.05, 31.58], [-3.83, 3.83, 30.08], [1.64, 4.63, 30.03], [0.87, 5.38, 28.44], [-3.01, 3.02, 28.53], [-3.98, 3.98, 27.34], [1.66, 4.57, 26.97], [-4.51, 6.6, 43.56], [-4.09, 8.27, 43.81], [-0.69, 0.69, 42.34], [-3.56, 5.65, 42.3], [-4.35, 6.45, 40.74], [-4.1, 8.29, 40.77], [-0.69, 0.69, 39.23], [-3.58, 5.67, 39.23], [-4.35, 6.45, 37.7], [-4.1, 8.29, 37.7], [-0.69, 0.69, 36.17], [-3.58, 5.67, 36.17], [-4.35, 6.45, 34.63], [-4.1, 8.29, 34.63], [-0.69, 0.69, 33.1], [-3.58, 5.67, 33.1], [-4.35, 6.44, 31.57], [-4.1, 8.29, 31.57], [-0.7, 0.7, 30.06], [-3.58, 5.67, 30.04], [-4.36, 6.44, 28.48], [-4.08, 8.27, 28.51], [-0.86, 0.87, 27.29], [-3.61, 5.65, 26.99]], "largest_force_eV_per_A": 0.03}, "run_times": ["structure search with the learned potential PET-MAD and D3 (138 atoms): 334 s on 16 vCPUs (AMD EPYC).", "r²SCAN+rVV10 potentials and edges of a bulk crystal in our DFT code, 2 runs (2 atoms): 6 to 9 s each on 16 vCPUs (AMD EPYC, Intel Xeon).", "HSE06 band edges of a bulk crystal in our DFT code, 2 runs (2 atoms): 5 to 8 s each on 16 vCPUs (AMD EPYC, Intel Xeon).", "r²SCAN+rVV10 relaxation of a slab in our DFT code, 3 runs (42 to 138 atoms): 45 to 439 s each on 16 vCPUs (Intel Xeon).", "r²SCAN+rVV10 single point of a slab in our DFT code, 3 runs (42 to 138 atoms): 37 to 237 s each on 16 vCPUs (AMD EPYC, Intel Xeon)."]}